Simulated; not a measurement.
{"material": "Fm-3m BaF₂(111) on P4/nmm WO₃(001)", "family": "junctions of semiconductors and insulators", "design": {"substrate": "WO3", "film": "BaF2", "fit": 1}, "method": "One abrupt interface between two stoichiometric slabs in vacuum, at 0 K, with the film strained to the substrate. Indices are on the axes of each space group's standard setting. Each crystal was relaxed beforehand in r²SCAN+rVV10 in VASP. The learned potential PET-MAD ranked its faces and endings, and with D3 chose the arrangement, and but for magnetic metals and some other magnets set the film's thinning and inner displacements and each slab's far face, which DFT holds as they are. r²SCAN+rVV10 in our DFT code (PAW, 480 eV, dipole correction) relaxed up to 6 Å on each side of the interface, and the same atoms of each slab alone, for up to three pairs of endings. The values are those of the pair with the highest work of separation less the cost of its two cuts, which is the potential's less what the bare slabs gain in DFT. Band edges are those of the unstrained bulk crystals in HSE06, plus any spin–orbit shift from r²SCAN in VASP, lined up by the atoms' potentials in each slab's middle, and followed to the interface along any field there.", "check_against_measurements": {"summary": "The valence offsets were compared with published measurements on 103 pairs, whatever face was measured, and the conduction offsets on 40, many of them derived from measured gaps. They were 0.91 and 0.93 eV off (root mean square). Half of the valence offsets were within 0.38 eV, but 19 missed by over 1 eV, and the worst by 3.9 eV. Sorted afterwards, those with a face that is said to be made neutral by a partly filled plane, or with a warning of a field, did no better than predicting no change, and those with a gap of over 6 eV were about 1.2 eV off. The work and the dipole are unchecked. About a fifth of the library was added after this comparison: most of its magnets, ordered alloys and semimetals, every crystal of over 24 atoms, and those with Pr, Nd or a noble gas.", "properties": {"valence offset": {"bar": "missed, with a mean error in a change of 0.92 eV, against a bar of 0.35 and 1.76 for predicting no change", "least_change_taken_as_resolved": "0.95 eV"}, "conduction offset": {"bar": "missed, with a mean error in a change of 0.70 eV, against a bar of 0.35 and 1.42 for predicting no change", "least_change_taken_as_resolved": "0.95 eV"}}}, "known_limit": "Our DFT code often warns that a k-mesh, which is shifted off Γ, lacks the crystal's symmetry. For 107 bulk crystals with that warning, the HSE06 gaps were within 0.1 eV of VASP's. Its effect on the slabs is untested.", "warnings": ["Nothing tests how far the two crystals would react in time, or whether this interface could be grown. Other faces, endings or oxygen contents can give very different values."], "caution": "Some of these results are doubtful; see the notes after them.", "substrate": {"formula": "WO3", "space_group": "P4/nmm", "lattice_lengths_A": [5.302, 5.302, 3.92], "face": "(001)", "cells_in_the_ending": 1, "outer_planes_before_relaxing": "O, WO₄ at 2.0 Å, W at 2.3 Å (the cut goes through a plane of O₂, and leaves it partly filled, with O)", "on_the_relaxed_bare_face": "each element's outermost atom lies at a depth of 0.0 Å for O and 1.7 Å for W", "hse06_gap_eV": 1.66, "r2scan_rvv10_gap_without_spin_orbit_coupling_eV": 0.94, "spin_orbit_coupling_included": true, "bare_ionisation_energy_eV": 8.54, "bare_electron_affinity_eV": 6.88}, "film": {"formula": "BaF2", "space_group": "Fm-3m", "lattice_lengths_A": [6.155, 6.155, 6.155], "face": "(111)", "cells_in_the_ending": 1, "outer_planes_before_relaxing": "F, Ba at 0.9 Å, F at 1.8 Å", "on_the_relaxed_bare_face": "each element's outermost atom lies at a depth of 0.0 Å for F and 0.8 Å for Ba", "note": "The lattice lengths are the unstrained crystal's, and the bare levels the strained film's.", "hse06_gap_eV": 8.84, "r2scan_rvv10_gap_without_spin_orbit_coupling_eV": 7.31, "spin_orbit_coupling_included": true, "bare_ionisation_energy_eV": 8.91, "bare_electron_affinity_eV": 0.08}, "fit": "5 cells of BaF₂(111) on 3 of WO₃(001), with [1-21] along [110], in 84.3 Å² and 234 atoms; the film is strained by +3.4% and −0.5% in the plane and −1.0% along its normal", "values": {"valence_offset_eV": -0.29, "conduction_offset_eV": 6.88, "work_of_separation_J_per_m2": 0.19, "shortest_distance_across_A": 2.75, "interface_dipole_eV": 0.08, "alignment": "straddling (type I), with the lower conduction edge in WO₃ and the higher valence edge in WO₃"}, "standard_errors": {}, "definitions": {"valence_offset_eV": "The film's valence edge less the substrate's.", "conduction_offset_eV": "The film's conduction edge less the substrate's.", "work_of_separation_J_per_m2": "The energy to part the interface into two relaxed slabs, with the film still strained.", "shortest_distance_across_A": "The shortest distance between an atom of the substrate and one of the film.", "interface_dipole_eV": "How far joining raises the film's levels against the substrate's, from where a common vacuum level puts them."}, "search": ["the learned potential PET-MAD, with D3's dispersion, relaxed 32 placings, and has a work of separation of 0.28 J/m² for this one", "WO₃ ends, before relaxing and in one cell of its face, in O, WO₄ at 2.0 Å, W at 2.3 Å (the cut goes through a plane of O₂, and leaves it partly filled, with O)", "BaF₂ ends, before relaxing and in one cell of its face, in F, Ba at 0.9 Å, F at 1.8 Å"], "other_endings": [], "bonding": "shortest distance across 2.75 Å (F–O, the film's atom first); contacts within 1.17 times their covalent radii and 0.7 Å of both atoms' shortest: Ba–O 2.4 per nm² at 2.86–2.89 Å", "structure": {"cell_A": [[5.302, 5.302, 0.0], [-10.605, 5.302, 0.0], [0.0, 0.0, 60.48]], "symbols": "O W O O O O W O O W O O O O W O O W O O O O W O O W O O O O W O O W O O O O W O O W O O O O W O O W O O O O W O O W O O O O W O O W O O O O W O O W O O O O W O O W O O O O W O O W O O O O W O O W O O O O W O O W O O O O W O O W O O O O W O O W O O O O W O O W O O O O W O O W O O O O W O F Ba F F Ba F F Ba F F Ba F F Ba F F Ba F F Ba F F Ba F F Ba F F Ba F F Ba F F Ba F F Ba F F Ba F F Ba F F Ba F F Ba F F Ba F F Ba F F Ba F F Ba F F Ba F F Ba F F Ba F F Ba F F Ba F F Ba F F Ba F F Ba F F Ba F", "substrate_atoms": 144, "positions_from_the_learned_potential_A": [[-5.3, 7.95, 7.8], [-5.3, 7.96, 9.49], [-1.35, 6.6, 9.76], [-3.95, 6.6, 9.76], [-3.96, 9.31, 9.75], [-6.66, 4.0, 9.75], [-2.65, 5.3, 10.18], [-5.31, 7.96, 11.81], [-2.65, 5.3, 11.89], [-5.3, 7.95, 13.56], [-1.33, 6.63, 13.82], [-3.98, 6.63, 13.82], [-3.98, 9.28, 13.82], [-6.63, 3.98, 13.82], [-2.65, 5.3, 14.08], [-5.3, 7.95, 15.73], [-2.65, 5.3, 15.83], [-5.3, 7.95, 17.48], [-1.33, 6.63, 17.74], [-3.98, 6.63, 17.74], [-3.98, 9.28, 17.74], [-6.63, 3.98, 17.74], [-2.65, 5.3, 18.0], [-5.3, 7.95, 19.65], [-2.65, 5.3, 19.75], [-5.3, 7.95, 21.4], [-1.33, 6.63, 21.66], [-3.98, 6.63, 21.66], [-3.98, 9.28, 21.66], [-6.63, 3.98, 21.66], [-2.65, 5.3, 21.92], [-5.3, 7.95, 23.57], [-2.65, 5.3, 23.67], [-5.3, 7.95, 25.32], [-1.33, 6.63, 25.58], [-3.98, 6.63, 25.58], [-3.98, 9.28, 25.58], [-6.63, 3.98, 25.58], [-2.65, 5.3, 25.9], [-5.26, 7.99, 27.59], [-2.66, 5.3, 27.65], [-5.28, 7.97, 29.31], [-1.32, 6.65, 29.72], [-4.0, 6.66, 29.75], [-3.99, 9.27, 29.76], [-6.61, 3.96, 29.7], [-2.7, 5.26, 30.02], [-2.69, 5.26, 31.71], [-0.0, 2.65, 7.8], [0.01, 2.65, 9.49], [-6.66, 6.6, 9.76], [-9.25, 6.6, 9.76], [1.35, 4.01, 9.75], [3.94, 4.0, 9.75], [-7.95, 5.3, 10.18], [-0.0, 2.66, 11.81], [-7.95, 5.3, 11.89], [0.0, 2.65, 13.56], [-6.63, 6.63, 13.82], [1.33, 1.33, 13.82], [1.33, 3.98, 13.82], [-6.63, 9.28, 13.82], [-7.95, 5.3, 14.08], [0.0, 2.65, 15.73], [-7.95, 5.3, 15.83], [0.0, 2.65, 17.48], [-6.63, 6.63, 17.74], [1.33, 1.33, 17.74], [1.33, 3.98, 17.74], [-6.63, 9.28, 17.74], [-7.95, 5.3, 18.0], [0.0, 2.65, 19.65], [-7.95, 5.3, 19.75], [0.0, 2.65, 21.4], [-6.63, 6.63, 21.66], [1.33, 1.33, 21.66], [1.33, 3.98, 21.66], [-6.63, 9.28, 21.66], [-7.95, 5.3, 21.92], [0.0, 2.65, 23.57], [-7.95, 5.3, 23.67], [0.0, 2.65, 25.32], [-6.63, 6.63, 25.58], [1.33, 1.33, 25.58], [1.33, 3.98, 25.58], [-6.63, 9.28, 25.58], [-7.96, 5.3, 25.9], [0.04, 2.7, 27.59], [-7.96, 5.3, 27.65], [0.0, 2.66, 29.3], [-6.6, 6.67, 29.67], [1.31, 1.36, 29.73], [1.3, 3.97, 29.78], [-6.6, 9.27, 29.73], [-7.93, 5.32, 29.98], [-7.86, 5.35, 31.67], [-0.0, 7.95, 7.8], [-5.3, 2.65, 9.49], [-1.35, 1.3, 9.76], [1.35, 6.6, 9.76], [-3.96, 4.01, 9.75], [-1.36, 4.0, 9.75], [2.66, 5.3, 10.18], [-5.31, 2.66, 11.81], [2.65, 5.3, 11.89], [-0.0, 7.95, 13.56], [-1.33, 1.33, 13.82], [1.33, 6.63, 13.82], [-3.98, 3.98, 13.82], [-1.33, 3.98, 13.82], [2.65, 5.3, 14.08], [-0.0, 7.95, 15.73], [2.65, 5.3, 15.83], [-0.0, 7.95, 17.48], [-1.33, 1.33, 17.74], [1.33, 6.63, 17.74], [-3.98, 3.98, 17.74], [-1.33, 3.98, 17.74], [2.65, 5.3, 18.0], [-0.0, 7.95, 19.65], [2.65, 5.3, 19.75], [-0.0, 7.95, 21.4], [-1.33, 1.33, 21.66], [1.33, 6.63, 21.66], [-3.98, 3.98, 21.66], [-1.33, 3.98, 21.66], [2.65, 5.3, 21.92], [-0.0, 7.95, 23.57], [2.65, 5.3, 23.67], [-0.0, 7.95, 25.32], [-1.33, 1.33, 25.58], [1.33, 6.63, 25.58], [-3.98, 3.98, 25.58], [-1.33, 3.98, 25.58], [2.65, 5.3, 25.9], [-0.03, 7.93, 27.59], [2.65, 5.29, 27.65], [-0.04, 7.91, 29.3], [-1.3, 1.36, 29.64], [1.3, 6.65, 29.69], [-4.02, 3.94, 29.74], [-1.3, 3.96, 29.75], [2.65, 5.31, 29.97], [2.7, 5.41, 31.66], [-0.5, 4.42, 52.68], [-1.21, 6.88, 51.89], [1.25, 6.17, 51.01], [-1.2, 6.9, 49.27], [1.25, 6.18, 48.38], [-0.52, 4.4, 47.51], [1.27, 6.19, 45.72], [-0.51, 4.41, 44.86], [-1.23, 6.87, 43.99], [-0.5, 4.42, 42.2], [-1.22, 6.88, 41.34], [1.25, 6.16, 40.47], [-1.2, 6.89, 38.68], [1.25, 6.17, 37.77], [-0.53, 4.4, 36.91], [1.24, 6.19, 35.18], [-0.53, 4.42, 34.22], [-1.15, 6.95, 33.45], [-3.68, 7.6, 52.68], [-4.39, 10.06, 51.89], [-7.23, 4.05, 51.01], [-4.38, 10.08, 49.27], [-7.23, 4.06, 48.38], [-3.7, 7.58, 47.51], [-7.21, 4.06, 45.72], [-3.69, 7.59, 44.86], [-4.41, 10.05, 43.99], [-3.68, 7.6, 42.2], [-4.4, 10.06, 41.34], [-7.24, 4.04, 40.47], [-4.39, 10.07, 38.68], [-7.23, 4.05, 37.77], [-3.7, 7.57, 36.91], [-7.2, 4.04, 35.18], [-3.67, 7.58, 34.23], [-4.49, 10.0, 33.61], [-4.74, 3.36, 52.68], [-5.45, 5.82, 51.89], [-2.99, 5.11, 51.01], [-5.44, 5.84, 49.27], [-2.99, 5.12, 48.38], [-4.76, 3.33, 47.51], [-2.97, 5.13, 45.72], [-4.75, 3.35, 44.86], [-5.47, 5.81, 43.99], [-4.74, 3.36, 42.2], [-5.46, 5.82, 41.34], [-3.0, 5.1, 40.47], [-5.45, 5.83, 38.68], [-2.98, 5.12, 37.77], [-4.75, 3.34, 36.92], [-2.94, 5.15, 35.18], [-4.72, 3.38, 34.25], [-5.44, 5.82, 33.54], [3.74, 5.48, 52.68], [-2.27, 2.64, 51.89], [0.19, 1.92, 51.01], [-2.26, 2.66, 49.27], [0.19, 1.93, 48.38], [3.72, 5.46, 47.51], [0.21, 1.94, 45.72], [3.73, 5.47, 44.86], [-2.29, 2.63, 43.99], [3.74, 5.48, 42.2], [-2.28, 2.64, 41.34], [0.19, 1.92, 40.47], [-2.27, 2.65, 38.68], [0.19, 1.93, 37.77], [3.7, 5.44, 36.96], [0.16, 1.92, 35.18], [3.69, 5.44, 34.29], [-2.28, 2.63, 33.54], [-7.92, 6.54, 52.68], [1.97, 3.7, 51.89], [-6.17, 8.29, 51.01], [1.98, 3.72, 49.27], [-6.17, 8.3, 48.38], [-7.94, 6.52, 47.51], [-6.15, 8.31, 45.72], [-7.93, 6.53, 44.86], [1.95, 3.69, 43.99], [-7.92, 6.54, 42.2], [1.96, 3.7, 41.34], [-6.18, 8.28, 40.47], [1.98, 3.71, 38.68], [-6.17, 8.29, 37.77], [-7.95, 6.5, 36.95], [-6.17, 8.25, 35.18], [-7.96, 6.49, 34.27], [1.89, 3.6, 33.62]], "relaxed_positions_A": [[-5.3, 7.95, 7.8], [-5.3, 7.96, 9.49], [-1.35, 6.6, 9.76], [-3.95, 6.6, 9.76], [-3.96, 9.31, 9.75], [-6.66, 4.0, 9.75], [-2.65, 5.3, 10.18], [-5.31, 7.96, 11.81], [-2.65, 5.3, 11.89], [-5.3, 7.95, 13.56], [-1.33, 6.63, 13.82], [-3.98, 6.63, 13.82], [-3.98, 9.28, 13.82], [-6.63, 3.98, 13.82], [-2.65, 5.3, 14.08], [-5.3, 7.95, 15.73], [-2.65, 5.3, 15.83], [-5.3, 7.95, 17.48], [-1.33, 6.63, 17.74], [-3.98, 6.63, 17.74], [-3.98, 9.28, 17.74], [-6.63, 3.98, 17.74], [-2.65, 5.3, 18.0], [-5.3, 7.95, 19.65], [-2.65, 5.3, 19.75], [-5.3, 7.95, 21.4], [-1.33, 6.63, 21.66], [-3.98, 6.63, 21.66], [-3.98, 9.28, 21.66], [-6.63, 3.98, 21.66], [-2.65, 5.3, 21.92], [-5.3, 7.95, 23.57], [-2.65, 5.3, 23.67], [-5.3, 7.95, 25.32], [-1.33, 6.63, 25.58], [-3.98, 6.63, 25.58], [-3.98, 9.28, 25.58], [-6.63, 3.98, 25.58], [-2.65, 5.3, 25.87], [-5.26, 7.98, 27.52], [-2.66, 5.29, 27.62], [-5.29, 7.96, 29.25], [-1.32, 6.64, 29.66], [-3.99, 6.66, 29.68], [-3.99, 9.27, 29.68], [-6.6, 3.96, 29.63], [-2.7, 5.26, 29.97], [-2.69, 5.26, 31.66], [-0.0, 2.65, 7.8], [0.01, 2.65, 9.49], [-6.66, 6.6, 9.76], [-9.25, 6.6, 9.76], [1.35, 4.01, 9.75], [3.94, 4.0, 9.75], [-7.95, 5.3, 10.18], [-0.0, 2.66, 11.81], [-7.95, 5.3, 11.89], [0.0, 2.65, 13.56], [-6.63, 6.63, 13.82], [1.33, 1.33, 13.82], [1.33, 3.98, 13.82], [-6.63, 9.28, 13.82], [-7.95, 5.3, 14.08], [0.0, 2.65, 15.73], [-7.95, 5.3, 15.83], [0.0, 2.65, 17.48], [-6.63, 6.63, 17.74], [1.33, 1.33, 17.74], [1.33, 3.98, 17.74], [-6.63, 9.28, 17.74], [-7.95, 5.3, 18.0], [0.0, 2.65, 19.65], [-7.95, 5.3, 19.75], [0.0, 2.65, 21.4], [-6.63, 6.63, 21.66], [1.33, 1.33, 21.66], [1.33, 3.98, 21.66], [-6.63, 9.28, 21.66], [-7.95, 5.3, 21.92], [0.0, 2.65, 23.57], [-7.95, 5.3, 23.67], [0.0, 2.65, 25.32], [-6.63, 6.63, 25.58], [1.33, 1.33, 25.58], [1.33, 3.98, 25.58], [-6.63, 9.28, 25.58], [-7.96, 5.3, 25.87], [0.03, 2.69, 27.52], [-7.96, 5.3, 27.61], [-0.01, 2.65, 29.24], [-6.6, 6.67, 29.59], [1.31, 1.37, 29.67], [1.31, 3.96, 29.7], [-6.58, 9.27, 29.66], [-7.94, 5.31, 29.92], [-7.87, 5.35, 31.6], [-0.0, 7.95, 7.8], [-5.3, 2.65, 9.49], [-1.35, 1.3, 9.76], [1.35, 6.6, 9.76], [-3.96, 4.01, 9.75], [-1.36, 4.0, 9.75], [2.66, 5.3, 10.18], [-5.31, 2.66, 11.81], [2.65, 5.3, 11.89], [0.0, 7.95, 13.56], [-1.33, 1.33, 13.82], [1.33, 6.63, 13.82], [-3.98, 3.98, 13.82], [-1.33, 3.98, 13.82], [2.65, 5.3, 14.08], [0.0, 7.95, 15.73], [2.65, 5.3, 15.83], [0.0, 7.95, 17.48], [-1.33, 1.33, 17.74], [1.33, 6.63, 17.74], [-3.98, 3.98, 17.74], [-1.33, 3.98, 17.74], [2.65, 5.3, 18.0], [0.0, 7.95, 19.65], [2.65, 5.3, 19.75], [0.0, 7.95, 21.4], [-1.33, 1.33, 21.66], [1.33, 6.63, 21.66], [-3.98, 3.98, 21.66], [-1.33, 3.98, 21.66], [2.65, 5.3, 21.92], [0.0, 7.95, 23.57], [2.65, 5.3, 23.67], [0.0, 7.95, 25.32], [-1.33, 1.33, 25.58], [1.33, 6.63, 25.58], [-3.98, 3.98, 25.58], [-1.33, 3.98, 25.58], [2.65, 5.3, 25.86], [-0.02, 7.94, 27.51], [2.64, 5.29, 27.61], [-0.04, 7.91, 29.24], [-1.29, 1.36, 29.56], [1.31, 6.66, 29.62], [-4.01, 3.94, 29.68], [-1.29, 3.96, 29.69], [2.64, 5.3, 29.91], [2.71, 5.4, 31.59], [-0.5, 4.42, 52.61], [-1.21, 6.88, 51.82], [1.25, 6.17, 50.94], [-1.2, 6.9, 49.2], [1.26, 6.18, 48.31], [-0.52, 4.39, 47.44], [1.27, 6.19, 45.65], [-0.51, 4.41, 44.79], [-1.23, 6.87, 43.92], [-0.5, 4.42, 42.13], [-1.22, 6.88, 41.27], [1.25, 6.16, 40.4], [-1.2, 6.89, 38.61], [1.25, 6.17, 37.75], [-0.53, 4.4, 36.84], [1.25, 6.2, 35.11], [-0.52, 4.42, 34.21], [-1.14, 6.96, 33.35], [-3.68, 7.6, 52.61], [-4.39, 10.06, 51.82], [-7.23, 4.04, 50.94], [-4.38, 10.08, 49.2], [-7.23, 4.06, 48.31], [-3.7, 7.58, 47.44], [-7.21, 4.06, 45.65], [-3.69, 7.59, 44.79], [-4.41, 10.05, 43.92], [-3.68, 7.6, 42.13], [-4.4, 10.06, 41.27], [-7.24, 4.04, 40.4], [-4.39, 10.07, 38.61], [-7.23, 4.05, 37.75], [-3.7, 7.57, 36.84], [-7.19, 4.05, 35.11], [-3.67, 7.58, 34.22], [-4.49, 10.0, 33.48], [-4.74, 3.36, 52.61], [-5.45, 5.82, 51.82], [-2.99, 5.11, 50.94], [-5.44, 5.84, 49.2], [-2.99, 5.12, 48.31], [-4.76, 3.33, 47.44], [-2.97, 5.12, 45.65], [-4.75, 3.35, 44.79], [-5.47, 5.81, 43.92], [-4.74, 3.36, 42.13], [-5.46, 5.82, 41.27], [-3.0, 5.1, 40.4], [-5.45, 5.83, 38.61], [-2.98, 5.11, 37.75], [-4.76, 3.34, 36.85], [-2.94, 5.16, 35.11], [-4.71, 3.38, 34.22], [-5.44, 5.84, 33.4], [3.75, 5.48, 52.61], [-2.27, 2.64, 51.82], [0.19, 1.92, 50.94], [-2.26, 2.66, 49.2], [0.2, 1.93, 48.31], [3.72, 5.46, 47.44], [0.21, 1.94, 45.65], [3.73, 5.47, 44.79], [-2.29, 2.63, 43.92], [3.74, 5.48, 42.13], [-2.28, 2.64, 41.27], [0.19, 1.92, 40.4], [-2.26, 2.65, 38.61], [0.19, 1.93, 37.74], [3.7, 5.44, 36.89], [0.17, 1.93, 35.12], [3.7, 5.44, 34.27], [-2.27, 2.64, 33.42], [-7.92, 6.54, 52.61], [1.97, 3.7, 51.82], [-6.17, 8.29, 50.94], [1.98, 3.72, 49.2], [-6.17, 8.3, 48.31], [-7.94, 6.52, 47.44], [-6.15, 8.31, 45.65], [-7.93, 6.53, 44.79], [1.95, 3.69, 43.92], [-7.92, 6.54, 42.13], [1.97, 3.7, 41.27], [-6.18, 8.28, 40.4], [1.98, 3.71, 38.61], [-6.17, 8.29, 37.74], [-7.96, 6.5, 36.88], [-6.16, 8.26, 35.12], [-7.96, 6.49, 34.26], [1.9, 3.6, 33.49]], "largest_force_eV_per_A": 0.078}, "notes_on_the_results": {"warnings": ["The slab of WO₃ carries a field, by which its levels are put 0.13 eV lower at the interface than in its middle. The values are less sure for that.", "WO₃'s bare levels, and so the dipole, are those of its partly filled plane, and may be far from a real surface's. So may the line-up, where the crystals hardly bond."]}, "run_times": ["structure search with the learned potential PET-MAD and D3 (234 atoms): 721 s on 16 vCPUs (AMD EPYC).", "r²SCAN+rVV10 potentials and edges of a bulk crystal in our DFT code, 2 runs (3 to 8 atoms): 8 to 10 s each on 16 vCPUs (AMD EPYC, Intel Xeon).", "HSE06 band edges of a bulk crystal in our DFT code, 2 runs (3 to 8 atoms): 5 to 6 s each on 16 vCPUs (AMD EPYC).", "r²SCAN+rVV10 relaxation of a slab in our DFT code, 3 runs (90 to 234 atoms): 60 to 859 s each on 16 vCPUs (AMD EPYC, Intel Xeon).", "r²SCAN+rVV10 single point of a slab in our DFT code, 3 runs (90 to 234 atoms): 61 to 874 s each on 16 vCPUs (AMD EPYC)."]}